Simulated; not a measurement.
{"subject": "Diffusion of Si along the Σ13 (431)[-111] symmetric tilt boundary of W (bcc)", "series": ["Solutes and the host's own atoms diffusing along the Σ13 (431)[-111] symmetric tilt boundary of W (bcc), in which the moving element changes", "Diffusion of Si along grain boundaries of W (bcc), in which the boundary changes", "Diffusion of Si along the Σ13 (431)[-111] symmetric tilt boundary of metals, in which the host changes"], "method": "Plane-wave PAW r²SCAN, at a cutoff of 330 eV, with no spin–orbit coupling, zero-point energy, tunnelling or entropy. The periodic cell has 160 sites and one defect, 10.4 Å from its images. Its size is fixed, as are the atoms at its second boundary, 12.7 Å away. The perfect crystal's cell has 128 sites, and meshes that are about as dense. A learned potential proposed the defect's forms and the hops between them, some of several atoms at once, within about 4.5 Å of the boundary. An optimiser of ours then relaxed on r²SCAN's forces the forms that might be lowest, and the forms and saddles of the lowest routes, aiming at 0.03 eV/Å, on 4 k-points and with a Gaussian smearing of 0.25 eV. Those runs had no spin. It passed by those of the host's hops that the potential, corrected by the case's DFT results, put about 0.3 eV or more under their route's top. Hops in which atoms pass from site to site in a ring round the cell were left out. Each relaxed hop was traced from end to end, in steps that move no atom by more than about 1 Å, so a short one may have no points but its ends and its top. No frequencies were calculated. Each energy is a single point on 24 k-points, with a search for lower electronic states, extrapolated from a smearing of 0.15 eV. There the program solves a few k-points and interpolates to the rest, and the search's trials take a coarser mesh. The other methods are such single points on r²SCAN's deciding structures, on 24 k-points, scaled to their own volume of W: PBEsol (330 eV, lengths × 0.9952) and RPBE (330 eV, lengths × 1.0091). Lengths, charges and moments are r²SCAN's. A route is a chain of hops that carries Si on without end, at least partly along the named direction, and its migration barrier is its highest point over that defect's lowest form. A guest and its vacancy or extra atom travel together, within about half the cell's width, so routes on which they part are left out. Each activation energy counts from the lowest state in its own cell, so where the boundary binds the mover it can have a higher one than the crystal and still carry more. An activation energy adds the cost of forming that defect from the lowest state of Si in the same cell, with the host's atoms taken from or given to the perfect crystal.", "known_errors": "In random cases without a gap, a second search, twice as hard and on another potential, changed the easiest direction's value by 0.03 eV on average (2% of the mean value), and by over 0.1 eV in 4 of 32, and the other direction's by 0.02 eV on average (1% of the mean value), and by over 0.1 eV in 3 of 32. In tests, mostly of metals' grain boundaries, a new search in a cell of about twice the area changed the easiest direction's value by 0.15 eV on average (8% of the mean value), and by over 0.1 eV in 7 of 12, and the other direction's by 0.13 eV on average (6% of the mean value), and by over 0.1 eV in 3 of 11. One ordered boundary or interface at 0 K isn't a real one, which is more disordered and has many routes.", "lab_check": "This sort missed its lab check, of activation energies in metals. Differences between guests in one metal were off by 0.41 eV, or 148% of their measured size. Differences between metals' self-diffusion were off by 0.50 eV, or 54% of their measured size. Most guests' measurements are of the triple product, which includes segregation, and were compared with the route's top over the guest in the perfect crystal. The median of three of our higher-energy boundaries stood for a polycrystal. Each was taken in its easiest direction, though a real polycrystal needs the harder ones too.", "clean_boundary": {"method": "r²SCAN", "crystal": "bcc", "sigma": 13, "disorientation_deg": 27.8, "energy_J_m2": 2.544, "excess_volume_A": 0.31, "work_of_separation_J_m2": 5.02, "roomiest_hole_radius_A": 2.1, "roomiest_hole_radius_in_the_bulk_A": 1.77, "repeat_in_coincidence_cells": 1, "found_by": "A search of 2,739 trials on interatomic potentials, ranked by the learned PET-MAD, varied the grains' slide, the boundary's number of atoms and its repeat, at the crystal's composition. r²SCAN relaxed the lowest candidates, and this is the lowest of those that ended soundly, or the simplest that ties with it."}, "in_the_perfect_crystal": [{"defect": "Si on a site", "searched": {"PET-MAD": {"starts": 5, "forms": 1}, "r²SCAN": {"forms": 1}}, "forms": [{"form": "A", "Si": {"neighbours_A": {"W": [2.75, 2.75, 2.75, 2.75, 2.75, 2.75, 2.75, 2.75, 3.14, 3.14, 3.14, 3.14, 3.14, 3.14]}, "next_atom_beyond_those_A": 4.48, "Voronoi_volume_A3": 15.9, "from_the_nearest_W_site_A": 0.0, "Bader_charge_e": -0.4}, "over_the_lowest_form_eV": {"r²SCAN": 0.0}}], "lowest_form_over_the_lowest_state_of_Si_here_eV": {"r²SCAN": 0.0, "PBEsol": 0.0, "RPBE": 0.0}}, {"defect": "Si in place of W, with one W vacancy", "searched": {"PET-MAD": {"starts": 25, "forms": 5, "paths": 8}, "r²SCAN": {"forms": 2, "paths": 2}}, "forms": [{"form": "A", "Si": {"neighbours_A": {"W": [2.7, 2.7, 2.7, 2.8, 2.8, 2.8, 2.91, 3.01, 3.01, 3.01, 3.26, 3.26, 3.26]}, "next_atom_beyond_those_A": 4.3, "Voronoi_volume_A3": 17.7, "from_the_nearest_W_site_A": 0.19, "Bader_charge_e": -0.38}, "emptiest_W_site_before_it_was_emptied": {"neighbours_A": {"W": [2.74, 2.74, 2.74, 2.74, 2.74, 2.74, 2.74, 2.74, 3.17, 3.17, 3.17, 3.17, 3.17, 3.17]}, "next_atom_beyond_those_A": 4.48, "Voronoi_volume_A3": 15.9}, "nearest_atom_to_that_site_now_A": 2.56, "Si_to_that_A": 2.56, "over_the_lowest_form_eV": {"r²SCAN": 0.0}}, {"form": "B", "Si": {"neighbours_A": {"W": [2.72, 2.72, 2.72, 2.72, 2.77, 2.77, 2.77, 2.77, 3.13, 3.13, 3.13, 3.13, 3.18]}, "next_atom_beyond_those_A": 4.43, "Voronoi_volume_A3": 16.1, "from_the_nearest_W_site_A": 0.04, "Bader_charge_e": -0.48}, "emptiest_W_site_before_it_was_emptied": {"neighbours_A": {"W": [2.74, 2.74, 2.74, 2.74, 2.74, 2.74, 2.74, 2.74, 3.17, 3.17, 3.17, 3.17, 3.17, 3.17]}, "next_atom_beyond_those_A": 4.48, "Voronoi_volume_A3": 15.9}, "nearest_atom_to_that_site_now_A": 2.71, "Si_to_that_A": 3.13, "over_the_lowest_form_eV": {"r²SCAN": 0.31}}], "lowest_form_over_the_lowest_state_of_Si_here_eV": {"r²SCAN": 3.23, "PBEsol": 3.13, "RPBE": 2.9}, "main_hops": [{"hop": 1, "between_forms": ["A", "A"], "atoms_that_move_A": [["Si", 2.37]], "Si_at_the_top": {"neighbours_A": {"W": [2.62, 2.62, 2.62, 2.62, 2.62, 2.62]}, "next_atom_beyond_those_A": 3.43, "Voronoi_volume_A3": 19.1, "Bader_charge_e": -0.27}, "top_over_its_two_ends_eV": {"r²SCAN": [0.36, 0.36]}, "top_over_the_lowest_form_eV": {"r²SCAN": 0.36}}, {"hop": 2, "between_forms": ["A", "B"], "atoms_that_move_A": [["W", 2.68]], "W_at_the_top": {"neighbours_A": {"W": [2.64, 2.64, 2.7, 2.72, 2.72], "Si": [2.65]}, "next_atom_beyond_those_A": 3.22, "Voronoi_volume_A3": 19.4, "Bader_charge_e": 0.14}, "top_over_its_two_ends_eV": {"r²SCAN": [2.02, 1.71]}, "top_over_the_lowest_form_eV": {"r²SCAN": 2.02}}], "lowest_route_in_any_direction": {"hops_in_a_repeat": 5, "repeat_A": 2.74, "highest_hop": 2, "migration_barrier_eV": {"r²SCAN": 2.02, "PBEsol": 1.84, "RPBE": 1.79}}}, {"defect": "Si as an interstitial, or on a site beside an interstitial W atom", "not_calculated": "The learned potential put this defect's forms, and any routes that it found, over 1 eV above another's."}], "at_the_boundary": [{"defect": "Si on a site", "searched": {"PET-MAD": {"starts": 23, "forms": 7}, "r²SCAN": {"forms": 2}}, "forms": [{"form": "A", "Si": {"height_A": 0.68, "neighbours_A": {"W": [2.5, 2.5, 2.65, 2.72, 2.75, 2.75, 2.86, 2.92, 2.93, 3.04]}, "next_atom_beyond_those_A": 3.25, "Voronoi_volume_A3": 15.5, "from_the_nearest_W_site_A": 0.08, "Bader_charge_e": -0.58}, "over_the_lowest_form_eV": {"r²SCAN": 0.0}}], "lowest_form_over_the_lowest_state_of_Si_here_eV": {"r²SCAN": 0.0, "PBEsol": 0.0, "RPBE": 0.0}}, {"defect": "Si in place of W, with one W vacancy", "searched": {"PET-MAD": {"starts": 280, "forms": 260, "paths": 472}, "r²SCAN": {"forms": 26, "paths": 27, "further_tops_looked_at": 14}}, "forms": [{"form": "A", "Si": {"height_A": 0.7, "neighbours_A": {"W": [2.45, 2.46, 2.65, 2.66, 2.78, 2.8, 2.85, 2.95]}, "next_atom_beyond_those_A": 3.09, "Voronoi_volume_A3": 16.1, "from_the_nearest_W_site_A": 0.09, "Bader_charge_e": -0.55}, "emptiest_W_site_before_it_was_emptied": {"height_A": 0.62, "neighbours_A": {"W": [2.54, 2.57, 2.71, 2.72, 2.74, 2.74, 2.87, 3.01, 3.04, 3.11, 3.17, 3.28]}, "next_atom_beyond_those_A": 4.22, "Voronoi_volume_A3": 16.1}, "nearest_atom_to_that_site_now_A": 2.18, "Si_to_that_A": 2.71, "over_the_lowest_form_eV": {"r²SCAN": 0.0}}, {"form": "B", "Si": {"height_A": 0.71, "neighbours_A": {"W": [2.44, 2.5, 2.56, 2.68, 2.83, 2.85, 2.86, 2.94, 3.03, 3.1]}, "next_atom_beyond_those_A": 3.44, "Voronoi_volume_A3": 16.2, "from_the_nearest_W_site_A": 0.21, "Bader_charge_e": -0.55}, "emptiest_W_site_before_it_was_emptied": {"height_A": 0.62, "neighbours_A": {"W": [2.54, 2.57, 2.71, 2.72, 2.74, 2.74, 2.87, 3.01, 3.04, 3.11, 3.17, 3.28]}, "next_atom_beyond_those_A": 4.22, "Voronoi_volume_A3": 16.1}, "nearest_atom_to_that_site_now_A": 2.26, "Si_to_that_A": 2.56, "over_the_lowest_form_eV": {"r²SCAN": 0.22}}, {"form": "C", "Si": {"height_A": 0.65, "neighbours_A": {"W": [2.5, 2.53, 2.64, 2.68, 2.73, 2.78, 2.79, 2.9, 2.92, 3.09, 3.14, 3.27]}, "next_atom_beyond_those_A": 4.24, "Voronoi_volume_A3": 15.2, "from_the_nearest_W_site_A": 0.08, "Bader_charge_e": -0.56}, "emptiest_W_site_before_it_was_emptied": {"height_A": 1.76, "neighbours_A": {"W": [2.54, 2.67, 2.72, 2.74, 2.74, 2.76, 2.85, 3.0, 3.09, 3.17, 3.21]}, "next_atom_beyond_those_A": 3.36, "Voronoi_volume_A3": 16.8}, "nearest_atom_to_that_site_now_A": 2.21, "Si_to_that_A": 5.19, "over_the_lowest_form_eV": {"r²SCAN": 0.74}}, {"form": "D", "Si": {"height_A": 0.65, "neighbours_A": {"W": [2.51, 2.53, 2.63, 2.74, 2.74, 2.74, 2.76, 2.9, 2.92, 3.03, 3.18, 3.27]}, "next_atom_beyond_those_A": 4.22, "Voronoi_volume_A3": 15.2, "from_the_nearest_W_site_A": 0.11, "Bader_charge_e": -0.59}, "emptiest_W_site_before_it_was_emptied": {"height_A": 1.76, "neighbours_A": {"W": [2.54, 2.67, 2.72, 2.74, 2.74, 2.76, 2.85, 3.0, 3.09, 3.17, 3.21]}, "next_atom_beyond_those_A": 3.36, "Voronoi_volume_A3": 16.8}, "nearest_atom_to_that_site_now_A": 2.18, "Si_to_that_A": 4.18, "over_the_lowest_form_eV": {"r²SCAN": 0.79}}, {"form": "E", "Si": {"height_A": 2.54, "neighbours_A": {"W": [2.48, 2.54, 2.64, 2.65, 2.71, 2.73, 2.78, 2.91, 2.94, 3.04]}, "next_atom_beyond_those_A": 3.25, "Voronoi_volume_A3": 15.5, "from_the_nearest_W_site_A": 0.18, "Bader_charge_e": -0.51}, "emptiest_W_site_before_it_was_emptied": {"height_A": 0.62, "neighbours_A": {"W": [2.54, 2.57, 2.71, 2.72, 2.74, 2.74, 2.87, 3.01, 3.04, 3.11, 3.17, 3.28]}, "next_atom_beyond_those_A": 4.22, "Voronoi_volume_A3": 16.1}, "nearest_atom_to_that_site_now_A": 2.25, "Si_to_that_A": 3.25, "over_the_lowest_form_eV": {"r²SCAN": 0.81}}, {"form": "F", "Si": {"height_A": 1.95, "neighbours_A": {"W": [2.52, 2.53, 2.6, 2.73, 2.74, 2.74, 2.77, 2.81]}, "next_atom_beyond_those_A": 3.12, "Voronoi_volume_A3": 16.4, "from_the_nearest_W_site_A": 0.28, "Bader_charge_e": -0.61}, "emptiest_W_site_before_it_was_emptied": {"height_A": 2.37, "neighbours_A": {"W": [2.57, 2.71, 2.72, 2.74, 2.74, 2.75, 2.78, 3.0, 3.11, 3.14, 3.18, 3.21, 3.36]}, "next_atom_beyond_those_A": 4.07, "Voronoi_volume_A3": 16.6}, "nearest_atom_to_that_site_now_A": 2.28, "Si_to_that_A": 3.09, "over_the_lowest_form_eV": {"r²SCAN": 1.21}}, {"form": "G", "Si": {"height_A": 2.27, "neighbours_A": {"W": [2.7, 2.71, 2.72, 2.73, 2.77, 2.79, 2.89, 2.95, 3.14, 3.16, 3.27, 3.28]}, "next_atom_beyond_those_A": 3.9, "Voronoi_volume_A3": 18.4, "from_the_nearest_W_site_A": 0.11, "Bader_charge_e": -0.44}, "emptiest_W_site_before_it_was_emptied": {"height_A": 0.62, "neighbours_A": {"W": [2.54, 2.57, 2.71, 2.72, 2.74, 2.74, 2.87, 3.01, 3.04, 3.11, 3.17, 3.28]}, "next_atom_beyond_those_A": 4.22, "Voronoi_volume_A3": 16.1}, "nearest_atom_to_that_site_now_A": 2.26, "Si_to_that_A": 2.47, "over_the_lowest_form_eV": {"r²SCAN": 1.22}}, {"form": "H", "Si": {"height_A": 1.37, "neighbours_A": {"W": [2.44, 2.52, 2.59, 2.73, 2.83, 2.83, 2.92]}, "next_atom_beyond_those_A": 3.12, "Voronoi_volume_A3": 18.3, "from_the_nearest_W_site_A": 1.55, "Bader_charge_e": -0.4}, "emptiest_W_site_before_it_was_emptied": {"height_A": 1.76, "neighbours_A": {"W": [2.54, 2.67, 2.72, 2.74, 2.74, 2.76, 2.85, 3.0, 3.09, 3.17, 3.21]}, "next_atom_beyond_those_A": 3.36, "Voronoi_volume_A3": 16.8}, "nearest_atom_to_that_site_now_A": 1.83, "Si_to_that_A": 1.83, "over_the_lowest_form_eV": {"r²SCAN": 1.75}}], "lowest_form_over_the_lowest_state_of_Si_here_eV": {"r²SCAN": 1.69, "PBEsol": 1.68, "RPBE": 1.58}, "main_hops": [{"hop": 1, "between_forms": ["A", "B"], "atoms_that_move_A": [["Si", 2.52]], "Si_at_the_top": {"height_A": 0.64, "neighbours_A": {"W": [2.41, 2.45, 2.57, 2.64, 2.68, 2.89, 2.97, 3.04]}, "next_atom_beyond_those_A": 3.57, "Voronoi_volume_A3": 17.1, "Bader_charge_e": -0.57}, "top_over_its_two_ends_eV": {"r²SCAN": [0.44, 0.22]}, "top_over_the_lowest_form_eV": {"r²SCAN": 0.44}}, {"hop": 2, "between_forms": ["one that isn't listed", "D"], "atoms_that_move_A": [["W", 2.68]], "W_at_the_top": {"height_A": 1.77, "neighbours_A": {"W": [2.51, 2.59, 2.6, 2.67, 2.78, 3.06, 3.15]}, "next_atom_beyond_those_A": 3.45, "Voronoi_volume_A3": 19.3, "Bader_charge_e": 0.0}, "top_over_the_lowest_form_eV": {"r²SCAN": 1.72}}, {"hop": 3, "between_forms": ["D", "C"], "atoms_that_move_A": [["W", 2.69]], "W_at_the_top": {"height_A": 1.76, "neighbours_A": {"W": [2.52, 2.58, 2.62, 2.67, 2.73, 3.0]}, "next_atom_beyond_those_A": 3.22, "Voronoi_volume_A3": 19.3, "Bader_charge_e": -0.01}, "top_over_its_two_ends_eV": {"r²SCAN": [1.03, 1.08]}, "top_over_the_lowest_form_eV": {"r²SCAN": 1.83}}, {"hop": 4, "between_forms": ["H", "F"], "atoms_that_move_A": [["Si", 2.02]], "Si_at_the_top": {"height_A": 1.38, "neighbours_A": {"W": [2.52, 2.52, 2.57, 2.7, 2.8, 2.89, 3.01]}, "next_atom_beyond_those_A": 3.19, "Voronoi_volume_A3": 18.2, "Bader_charge_e": -0.37}, "top_over_its_two_ends_eV": {"r²SCAN": [0.21, 0.74]}, "top_over_the_lowest_form_eV": {"r²SCAN": 1.95}}, {"hop": 5, "between_forms": ["E", "G"], "atoms_that_move_A": [["W", 2.42]], "W_at_the_top": {"height_A": 0.71, "neighbours_A": {"Si": [2.54], "W": [2.58, 2.59, 2.61, 2.76, 2.95, 3.11]}, "next_atom_beyond_those_A": 3.33, "Voronoi_volume_A3": 18.6, "Bader_charge_e": -0.11}, "top_over_its_two_ends_eV": {"r²SCAN": [1.42, 1.01]}, "top_over_the_lowest_form_eV": {"r²SCAN": 2.23}}], "lowest_route_along_[-111]": {"hops_in_a_repeat": 7, "repeat_A": {"[-111]": 2.74, "[2-57]": 0.0}, "highest_hop": 3, "migration_barrier_eV": {"r²SCAN": 1.83, "PBEsol": 1.74, "RPBE": 1.69}}, "lowest_route_along_[2-57]": {"hops_in_a_repeat": 34, "repeat_A": {"[-111]": 6.4, "[2-57]": 9.33}, "highest_hop": 5, "migration_barrier_eV": {"r²SCAN": 2.23, "PBEsol": 2.1, "RPBE": 2.02}}}, {"defect": "Si as an interstitial, or on a site beside an interstitial W atom", "searched": {"PET-MAD": {"starts": 190, "forms": 68, "paths": 785}, "r²SCAN": {"forms": 5, "paths": 5, "further_tops_looked_at": 12}}, "forms": [{"form": "A", "Si": {"height_A": 0.59, "neighbours_A": {"W": [2.29, 2.36, 2.43, 2.59, 2.61, 2.61, 2.71, 2.73]}, "next_atom_beyond_those_A": 3.01, "Voronoi_volume_A3": 13.7, "from_the_nearest_W_site_A": 1.77, "Bader_charge_e": -0.24}, "over_the_lowest_form_eV": {"r²SCAN": 0.0}}, {"form": "B", "Si": {"height_A": 1.92, "neighbours_A": {"W": [2.57, 2.61, 2.71, 2.76, 2.76, 2.79, 2.88, 2.89, 2.91, 3.15, 3.23, 3.28]}, "next_atom_beyond_those_A": 3.88, "Voronoi_volume_A3": 17.0, "from_the_nearest_W_site_A": 0.18, "Bader_charge_e": -0.45}, "W_atom_farthest_off_a_site": {"height_A": 1.01, "neighbours_A": {"W": [2.47, 2.59, 2.59, 2.61, 2.63, 2.86, 2.87, 2.99, 3.1], "Si": [2.79]}, "next_atom_beyond_those_A": 3.24, "Voronoi_volume_A3": 15.5, "from_the_nearest_W_site_A": 1.46}, "Si_to_that_A": 2.79, "host_atoms_well_off_their_sites": 3, "over_the_lowest_form_eV": {"r²SCAN": 2.51}}], "lowest_form_over_the_lowest_state_of_Si_here_eV": {"r²SCAN": 0.64, "PBEsol": 0.76, "RPBE": 0.64}, "main_hops": [{"hop": 1, "between_forms": ["A", "A"], "atoms_that_move_A": [["Si", 2.74]], "Si_at_the_top": {"height_A": 0.61, "neighbours_A": {"W": [2.26, 2.28, 2.42, 2.43, 2.56, 2.71, 2.86]}, "next_atom_beyond_those_A": 3.18, "Voronoi_volume_A3": 14.2, "Bader_charge_e": -0.12}, "top_over_its_two_ends_eV": {"r²SCAN": [0.94, 0.94]}, "top_over_the_lowest_form_eV": {"r²SCAN": 0.94}}, {"hop": 2, "between_forms": ["A", "one that isn't listed"], "atoms_that_move_A": [["Si", 3.03], ["W", 1.64]], "Si_at_the_top": {"height_A": 0.69, "neighbours_A": {"W": [2.23, 2.28, 2.4, 2.6, 2.77, 2.81]}, "next_atom_beyond_those_A": 2.95, "Voronoi_volume_A3": 15.5, "Bader_charge_e": 0.11}, "top_over_the_lowest_form_eV": {"r²SCAN": 3.59}}, {"hop": 3, "between_forms": ["A", "B"], "atoms_that_move_A": [["W", 2.49], ["Si", 2.14], ["W", 1.61], ["W", 1.09]], "Si_at_the_top": {"height_A": 1.08, "neighbours_A": {"W": [2.45, 2.46, 2.66, 2.67, 2.69, 2.79, 2.88, 2.93, 2.96, 3.07, 3.19]}, "next_atom_beyond_those_A": 3.67, "Voronoi_volume_A3": 16.2, "Bader_charge_e": -0.38}, "top_over_its_two_ends_eV": {"r²SCAN": [3.66, 1.15]}, "top_over_the_lowest_form_eV": {"r²SCAN": 3.66}}], "lowest_route_along_[-111]": {"hops_in_a_repeat": 1, "repeat_A": {"[-111]": 2.74, "[2-57]": 0.0}, "highest_hop": 1, "migration_barrier_eV": {"r²SCAN": 0.94, "PBEsol": 0.87, "RPBE": 0.81}}, "lowest_route_along_[2-57]": {"hops_in_a_repeat": 12, "repeat_A": {"[-111]": 4.57, "[2-57]": 9.33}, "highest_hop": 3, "migration_barrier_eV": {"r²SCAN": 3.66, "PBEsol": 3.41, "RPBE": 3.31}}}], "result": {"in the perfect crystal": {"carried_in_r²SCAN_by": "Si in place of W, with one W vacancy", "activation_energy_eV": {"r²SCAN": 5.25, "PBEsol": 4.98, "RPBE": 4.69}}, "along [-111]": {"carried_in_r²SCAN_by": "Si as an interstitial, or on a site beside an interstitial W atom", "activation_energy_eV": {"r²SCAN": 1.58, "PBEsol": 1.63, "RPBE": 1.45}}, "along [2-57]": {"carried_in_r²SCAN_by": "Si in place of W, with one W vacancy", "activation_energy_eV": {"r²SCAN": 3.91, "PBEsol": 3.79, "RPBE": 3.6}}, "segregation_energy_eV_negative_if_bound": {"r²SCAN": -1.21, "PBEsol": -1.08, "RPBE": -1.08}, "easiest_top_over_the_lowest_state_in_the_perfect_crystal_eV": {"r²SCAN": 0.37, "PBEsol": 0.55, "RPBE": 0.36}, "easiest_direction_less_the_perfect_crystal_eV": {"r²SCAN": -3.67, "PBEsol": -3.35, "RPBE": -3.24}, "agreement": "The methods agree on the sign. In r²SCAN, PBEsol and RPBE the activation energy is lower along the boundary. They span 0.43 eV, or 12% of the largest.", "with_the_segregation_energy_counted": {"about": "That difference plus the segregation energy is the change in the activation energy of the flux of Si, while it's dilute and in equilibrium with the perfect crystal. A strongly bound one soon fills its sites, and then gains less.", "easiest_direction_less_the_perfect_crystal_eV": {"r²SCAN": -4.88, "PBEsol": -4.42, "RPBE": -4.32}, "agreement": "The methods agree on the sign. In r²SCAN, PBEsol and RPBE that flux has a lower activation energy along the boundary. They span 0.56 eV, or 11% of the largest."}, "log10_rates": {"about": "The common logarithm of (kT/h) exp(−E/kT), per second, with that activation energy as E. The prefactor is assumed, and entropies and correlation are left out, so it may be off by a few powers of ten.", "at_100_C": {"easiest direction": {"r²SCAN": -8.4, "PBEsol": -9.1, "RPBE": -6.7, "spread": 2.4}, "perfect crystal": {"r²SCAN": -58.0, "PBEsol": -54.4, "RPBE": -50.5, "spread": 7.5}}, "at_400_C": {"easiest direction": {"r²SCAN": 1.3, "PBEsol": 0.9, "RPBE": 2.3, "spread": 1.4}, "perfect crystal": {"r²SCAN": -26.2, "PBEsol": -24.1, "RPBE": -22.0, "spread": 4.2}}}}, "structures": {"of": "Si as an interstitial, or on a site beside an interstitial W atom, at the boundary, relaxed in r²SCAN", "cell_A": [[10.9777, 0.0, 0.0], [-4.574, 9.3292, 0.0], [0.0, 0.0, 25.4764]], "boundary_at_z_A": 12.74, "symbols": "W W W W W W W W W W W W W W W W W W W W W W W W W W W W W W W W W W W W W W W W W W W W W W W W W W W W W W W W W W W W W W W W W W W W W W W W W W W W W W W W W W W W W W W W W W W W W W W W W W W W W W W W W W W W W W W W W W W W W W W W W W W W W W W W W W W W W W W W W W W W W W W W W W W W W W W W W W W W W W W W Si", "lowest_form_A": [[3.29, 6.34, 0.62], [2.52, 8.93, 0.95], [0.81, 2.22, 1.76], [1.27, 6.88, 23.72], [2.06, 4.26, 24.53], [2.83, 1.67, 24.85], [6.03, 6.34, 0.62], [5.27, 8.93, 0.95], [3.55, 2.22, 1.76], [4.01, 6.88, 23.72], [4.81, 4.26, 24.53], [5.58, 1.67, 24.85], [8.78, 6.34, 0.62], [8.01, 8.93, 0.95], [6.3, 2.22, 1.76], [6.76, 6.88, 23.72], [7.55, 4.26, 24.53], [8.32, 1.67, 24.85], [11.52, 6.34, 0.62], [10.76, 8.93, 0.95], [9.04, 2.22, 1.76], [9.5, 6.88, 23.72], [10.3, 4.26, 24.53], [11.06, 1.67, 24.85], [2.47, 4.62, 2.35], [1.56, 7.17, 2.96], [2.52, 0.32, 3.5], [1.6, 2.83, 4.2], [0.66, 5.35, 4.8], [2.49, 7.86, 5.41], [0.68, 1.01, 6.02], [2.5, 3.53, 6.66], [1.59, 6.04, 7.25], [3.42, 8.55, 7.89], [1.57, 1.7, 8.49], [0.61, 4.19, 9.06], [2.53, 6.74, 9.68], [0.7, -0.06, 10.38], [2.4, 2.31, 10.97], [1.47, 4.83, 11.32], [0.84, 7.52, 12.13], [0.4, 3.16, 13.35], [1.17, 0.5, 13.6], [2.93, 7.39, 14.68], [1.18, 4.75, 15.32], [2.11, 2.19, 15.71], [1.13, 9.08, 16.28], [2.08, 6.55, 17.06], [3.02, 4.0, 17.61], [1.17, 1.5, 18.19], [2.98, 8.34, 18.81], [1.16, 5.78, 19.48], [2.06, 3.27, 20.06], [0.23, 0.76, 20.66], [2.07, 7.56, 21.28], [3.0, 5.03, 21.97], [1.12, 2.55, 22.52], [2.93, 9.31, 23.12], [5.21, 4.62, 2.36], [4.31, 7.17, 2.97], [5.26, 0.32, 3.5], [4.34, 2.83, 4.2], [3.41, 5.34, 4.81], [5.23, 7.85, 5.42], [3.42, 1.01, 6.02], [5.24, 3.53, 6.67], [4.34, 6.04, 7.27], [6.16, 8.55, 7.89], [4.32, 1.72, 8.51], [3.41, 4.22, 9.13], [5.27, 6.74, 9.73], [3.47, -0.07, 10.38], [5.14, 2.35, 10.98], [4.33, 4.95, 11.62], [3.57, 7.5, 12.12], [3.11, 3.09, 13.35], [3.91, 0.47, 13.62], [5.64, 7.24, 14.56], [3.99, 4.79, 15.18], [4.85, 2.21, 15.7], [3.91, 9.12, 16.32], [4.83, 6.55, 17.01], [5.75, 4.01, 17.59], [3.91, 1.5, 18.18], [5.73, 8.33, 18.8], [3.91, 5.78, 19.47], [4.81, 3.27, 20.06], [2.98, 0.76, 20.66], [4.82, 7.56, 21.27], [5.74, 5.04, 21.97], [3.86, 2.55, 22.51], [5.67, 9.31, 23.12], [7.95, 4.62, 2.36], [7.05, 7.17, 2.96], [8.01, 0.32, 3.5], [7.08, 2.83, 4.21], [6.15, 5.35, 4.81], [7.97, 7.85, 5.42], [6.16, 1.02, 6.02], [7.98, 3.54, 6.68], [7.08, 6.04, 7.28], [8.9, 8.54, 7.89], [7.06, 1.72, 8.52], [6.15, 4.23, 9.18], [8.0, 6.74, 9.74], [6.2, -0.07, 10.4], [7.87, 2.37, 11.0], [7.05, 5.0, 11.71], [6.31, 7.57, 12.13], [5.87, 3.06, 13.35], [6.65, 0.48, 13.64], [8.37, 7.21, 14.54], [6.7, 4.78, 15.11], [7.59, 2.22, 15.71], [6.64, 9.07, 16.26], [7.56, 6.54, 16.99], [8.48, 4.01, 17.58], [6.65, 1.51, 18.19], [8.47, 8.32, 18.79], [6.66, 5.78, 19.46], [7.54, 3.28, 20.06], [5.72, 0.76, 20.66], [7.56, 7.56, 21.27], [8.48, 5.04, 21.98], [6.61, 2.55, 22.51], [8.42, 9.31, 23.12], [10.7, 4.62, 2.35], [9.8, 7.17, 2.96], [10.75, 0.32, 3.5], [9.83, 2.83, 4.2], [8.89, 5.35, 4.8], [10.72, 7.85, 5.42], [8.9, 1.01, 6.02], [10.71, 3.53, 6.65], [9.82, 6.04, 7.26], [11.65, 8.55, 7.89], [9.8, 1.72, 8.51], [8.87, 4.23, 9.18], [10.74, 6.73, 9.7], [8.94, -0.06, 10.39], [10.61, 2.35, 11.0], [9.77, 4.98, 11.67], [9.07, 7.57, 12.13], [8.63, 3.07, 13.35], [9.41, 0.49, 13.62], [11.11, 7.21, 14.57], [9.44, 4.78, 15.13], [10.34, 2.21, 15.71], [9.38, 9.06, 16.26], [10.3, 6.54, 17.01], [11.22, 4.0, 17.63], [9.41, 1.51, 18.2], [11.21, 8.33, 18.8], [9.39, 5.78, 19.46], [10.29, 3.27, 20.07], [8.46, 0.76, 20.67], [10.3, 7.56, 21.27], [11.23, 5.03, 21.98], [9.35, 2.55, 22.52], [11.16, 9.31, 23.12], [2.32, 5.56, 13.33]], "top_of_the_easiest_route_A": [[3.29, 6.34, 0.62], [2.52, 8.93, 0.95], [0.81, 2.22, 1.76], [1.27, 6.88, 23.72], [2.06, 4.26, 24.53], [2.83, 1.67, 24.85], [6.03, 6.34, 0.62], [5.27, 8.93, 0.95], [3.55, 2.22, 1.76], [4.01, 6.88, 23.72], [4.81, 4.26, 24.53], [5.58, 1.67, 24.85], [8.78, 6.34, 0.62], [8.01, 8.93, 0.95], [6.3, 2.22, 1.76], [6.76, 6.88, 23.72], [7.55, 4.26, 24.53], [8.32, 1.67, 24.85], [11.52, 6.34, 0.62], [10.76, 8.93, 0.95], [9.04, 2.22, 1.76], [9.5, 6.88, 23.72], [10.3, 4.26, 24.53], [11.06, 1.67, 24.85], [2.47, 4.63, 2.35], [1.57, 7.18, 2.96], [2.53, 0.33, 3.5], [1.61, 2.84, 4.2], [0.68, 5.36, 4.8], [2.5, 7.87, 5.41], [0.69, 1.03, 6.01], [2.51, 3.56, 6.65], [1.62, 6.06, 7.25], [3.44, 8.59, 7.88], [1.6, 1.74, 8.48], [0.64, 4.23, 9.05], [2.55, 6.79, 9.68], [0.72, -0.03, 10.36], [2.43, 2.35, 10.96], [1.65, 4.86, 11.27], [0.81, 7.62, 12.1], [0.39, 3.08, 13.36], [1.13, 0.47, 13.64], [2.85, 7.2, 14.57], [1.18, 4.67, 15.44], [2.09, 2.16, 15.73], [1.12, 9.07, 16.3], [2.06, 6.54, 17.05], [3.0, 3.97, 17.64], [1.15, 1.47, 18.21], [2.97, 8.31, 18.8], [1.15, 5.76, 19.49], [2.05, 3.25, 20.08], [0.22, 0.74, 20.67], [2.06, 7.55, 21.28], [2.99, 5.03, 21.98], [1.11, 2.54, 22.52], [2.92, 9.3, 23.12], [5.22, 4.63, 2.36], [4.32, 7.18, 2.96], [5.27, 0.33, 3.5], [4.35, 2.84, 4.2], [3.42, 5.36, 4.8], [5.25, 7.87, 5.41], [3.44, 1.04, 6.01], [5.26, 3.56, 6.66], [4.36, 6.07, 7.26], [6.18, 8.57, 7.89], [4.34, 1.75, 8.5], [3.46, 4.25, 9.11], [5.29, 6.76, 9.73], [3.49, -0.04, 10.36], [5.15, 2.4, 10.98], [4.35, 5.02, 11.7], [3.56, 7.57, 12.12], [3.1, 3.1, 13.35], [3.86, 0.5, 13.64], [5.58, 7.18, 14.52], [3.94, 4.75, 15.16], [4.83, 2.2, 15.71], [3.86, 9.04, 16.26], [4.8, 6.51, 17.0], [5.73, 3.99, 17.59], [3.9, 1.48, 18.2], [5.71, 8.3, 18.79], [3.9, 5.76, 19.47], [4.8, 3.26, 20.07], [2.96, 0.74, 20.67], [4.81, 7.55, 21.27], [5.73, 5.03, 21.98], [3.86, 2.54, 22.52], [5.67, 9.3, 23.12], [7.96, 4.63, 2.35], [7.06, 7.18, 2.96], [8.02, 0.33, 3.5], [7.1, 2.84, 4.2], [6.17, 5.36, 4.81], [7.99, 7.87, 5.41], [6.18, 1.04, 6.02], [7.99, 3.56, 6.68], [7.1, 6.06, 7.28], [8.92, 8.57, 7.88], [7.09, 1.76, 8.51], [6.16, 4.27, 9.19], [8.03, 6.77, 9.74], [6.22, -0.01, 10.35], [7.89, 2.41, 10.99], [7.08, 5.03, 11.74], [6.31, 7.62, 12.12], [5.86, 3.05, 13.35], [6.62, 0.45, 13.64], [8.32, 7.2, 14.53], [6.69, 4.75, 15.12], [7.58, 2.19, 15.71], [6.6, 9.04, 16.26], [7.54, 6.51, 16.98], [8.46, 3.99, 17.58], [6.64, 1.48, 18.19], [8.45, 8.3, 18.8], [6.64, 5.76, 19.46], [7.53, 3.26, 20.06], [5.71, 0.75, 20.66], [7.55, 7.55, 21.27], [8.47, 5.03, 21.98], [6.6, 2.54, 22.52], [8.41, 9.3, 23.12], [10.7, 4.63, 2.35], [9.8, 7.18, 2.96], [10.76, 0.33, 3.5], [9.84, 2.84, 4.2], [8.91, 5.36, 4.8], [10.73, 7.87, 5.41], [8.92, 1.04, 6.02], [10.73, 3.55, 6.65], [9.84, 6.06, 7.26], [11.67, 8.58, 7.87], [9.82, 1.75, 8.5], [8.89, 4.26, 9.19], [10.77, 6.76, 9.7], [8.95, -0.02, 10.38], [10.64, 2.38, 10.98], [9.81, 5.01, 11.67], [9.06, 7.61, 12.12], [8.63, 3.05, 13.36], [9.37, 0.46, 13.64], [11.03, 7.33, 14.63], [9.43, 4.77, 15.13], [10.32, 2.18, 15.73], [9.34, 9.05, 16.29], [10.27, 6.51, 17.04], [11.19, 3.96, 17.68], [9.38, 1.47, 18.19], [11.19, 8.31, 18.81], [9.38, 5.76, 19.47], [10.27, 3.25, 20.08], [8.45, 0.74, 20.66], [10.29, 7.55, 21.27], [11.22, 5.02, 21.98], [9.34, 2.54, 22.52], [11.16, 9.31, 23.12], [1.08, 5.55, 13.35]]}, "run_times": ["search for forms and paths on the learned potential PET-MAD, 29 runs (127 to 161 atoms): 2 to 1,376 s each on 8 vCPUs (AMD EPYC, Intel Xeon).", "search for forms and paths on the learned potential PET-MAD, 2 runs (159 to 161 atoms): 2,370 to 5,149 s each on 16 vCPUs (AMD EPYC, Intel Xeon).", "force constants on the learned potential PET-MAD, from which DFT's optimiser starts, 48 runs (159 to 161 atoms): 32 to 116 s each on 8 vCPUs (AMD EPYC, Intel Xeon).", "r²SCAN relaxations of forms, paths and saddles in the DFT code, 11 runs (127 to 161 atoms): 395 to 2,161 s each on 8 vCPUs (AMD EPYC 9755, Intel Xeon).", "r²SCAN single point, with a search for lower electronic states, in the DFT code, 3 runs (128 to 160 atoms): 241 to 2,840 s each on 16 vCPUs (AMD EPYC, AMD EPYC 9755, Intel Xeon).", "PBEsol stresses of the perfect crystal, for its lattice, in the DFT code (1 atoms): 4 s on 16 vCPUs (AMD EPYC).", "PBEsol single point, with a search for lower electronic states, in the DFT code, 10 runs (127 to 161 atoms): 13 to 51 s each on one H100.", "RPBE stresses of the perfect crystal, for its lattice, in the DFT code (1 atoms): 5 s on 16 vCPUs (AMD EPYC).", "RPBE single point, with a search for lower electronic states, in the DFT code, 10 runs (127 to 161 atoms): 16 to 37 s each on one H100.", "r²SCAN relaxations of forms, paths and saddles in the DFT code, 59 runs (159 to 161 atoms): 10 to 81 s each on one H100.", "r²SCAN single point, with a search for lower electronic states, in the DFT code, 23 runs (127 to 161 atoms): 30 to 52 s each on one H100.", "PBEsol single point, with a search for lower electronic states, in the DFT code, 2 runs (128 to 160 atoms): 88 to 579 s each on 16 vCPUs (AMD EPYC, Intel Xeon).", "RPBE single point, with a search for lower electronic states, in the DFT code, 2 runs (128 to 160 atoms): 81 to 888 s each on 16 vCPUs (AMD EPYC, Intel Xeon)."]}